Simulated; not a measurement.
{"material": "Fd-3m YPt₂(111) on R-3m KNdTe₂(0001)", "family": "metals on semiconductors and insulators", "design": {"substrate": "KNdTe2", "film": "YPt2", "fit": 1}, "method": "One abrupt interface between two stoichiometric slabs in vacuum, at 0 K, with the film strained to the substrate. Indices are on the axes of each space group's standard setting. Each crystal was relaxed beforehand in r²SCAN+rVV10 in VASP. The learned potential PET-MAD ranked its faces and endings, and with D3 chose the arrangement, and but for magnetic metals and some other magnets set the film's thinning and inner displacements and each slab's far face, which DFT holds as they are. r²SCAN+rVV10 in our DFT code (PAW, 480 eV, dipole correction) relaxed up to 6 Å on each side of the interface, and the same atoms of each slab alone, for up to three pairs of endings. The values are those of the pair with the highest work of separation less the cost of its two cuts, which is the potential's less what the bare slabs gain in DFT. Band edges are those of the unstrained bulk crystals in HSE06, plus any spin–orbit shift from r²SCAN in VASP, lined up by the atoms' potentials in each slab's middle, and followed to the interface along any field there.", "check_against_measurements": {"summary": "The barriers were compared with published measurements on 249 pairs, whatever face was measured and with a pair's two barriers related by its measured gap, and were 0.45 eV off for electrons and 0.53 for holes (root mean square), with the largest misses on wide gaps. Their differences between two substrates under one metal beat predicting none, though for electrons only narrowly without the gaps of over 5 eV, but those between two metals on one substrate didn't: they were 0.44 eV off against 0.38, though 70% of those measured at 0.2 eV or more had the right sign. The works were compared with those of 62 pairs, mostly from liquid drops on ceramics or glass and then raised by 28% (the median by which the solid metals' calculated surface energies exceed their liquids' measured surface tensions), and were 0.76 J/m² too high on average, most of all on nitrides, SiC and diamond, and their differences were worse than predicting none (1.04 against 0.54 J/m²). The dipole is unchecked. Where two metals' barriers were calculated to differ by 0.65 eV or more, the measured difference was typically a third of that, so a ranking of metals is the calculation's, and may not hold in real contacts. The 25 electron barriers that were calculated at 0.6 eV or less, with 1.5 eV or more for holes, were 0.5 eV too low on average. About a fifth of the library was added after this comparison: most of its magnets, ordered alloys and semimetals, every crystal of over 24 atoms, and those with Pr, Nd or a noble gas. Eleven electron barriers with those metals, seven of them Cr's, were then 0.77 eV off, or 0.43 without Cr on BN, which was 2.2 eV too low. Three more were stopped unfinished.", "properties": {"electron barrier": {"bar": "missed, with an error in a change of substrate of 0.63 eV, against a bar of 0.40 and 1.31 for predicting no change", "least_change_taken_as_resolved": "0.65 eV"}, "hole barrier": {"bar": "missed, with an error in a change of substrate of 0.80 eV, against a bar of 0.40 and 1.71 for predicting no change", "least_change_taken_as_resolved": "0.8 eV"}}, "failed": {"a barrier's change between two metals on one substrate": "an error of 0.44 eV, against a bar of 0.40 and 0.38 for predicting no change", "work of separation": "an error in a change of 1.04 J/m², against a bar of 0.45 and 0.54 for predicting no change"}}, "known_limit": "Against measurements of liquid metals on crystals with a gap, this method's works of separation did worse than predicting no change. They are those of ideal, clean faces, and can be many times the measured ones, above all on diamond, SiC and nitrides.", "warnings": ["The 4f electrons of Nd are held in the core, as for a trivalent atom, by pslibrary's PAW files with an added f projector that was set by agreement with VASP.", "In real KNdTe₂, 4f levels can lie inside this gap, which may then be narrower, and neither code has them.", "Nothing tests how far the two crystals would react in time, or whether this interface could be grown. Other faces, endings or oxygen contents can give very different values."], "caution": "Some of these results are doubtful; see the notes after them.", "substrate": {"formula": "KNdTe2", "space_group": "R-3m", "lattice_lengths_A": [4.596, 4.596, 24.346], "face": "(0001)", "cells_in_the_ending": 2, "outer_planes_before_relaxing": "K, Te₂ at 2.3 Å", "on_the_relaxed_bare_face": "each element's outermost atom lies at a depth of 0.0 Å for K, 1.9 Å for Te and 3.7 Å for Nd", "hse06_gap_eV": 1.59, "r2scan_rvv10_gap_without_spin_orbit_coupling_eV": 1.52, "spin_orbit_coupling_included": true, "bare_ionisation_energy_eV": 2.22, "bare_electron_affinity_eV": 0.63}, "film": {"formula": "YPt2", "space_group": "Fd-3m", "lattice_lengths_A": [7.633, 7.633, 7.633], "face": "(111)", "cells_in_the_ending": 1, "outer_planes_before_relaxing": "Y, Pt₃ at 1.7 Å", "on_the_relaxed_bare_face": "each element's outermost atom lies at a depth of 0.0 Å for Y and 1.4 Å for Pt", "note": "The lattice lengths are the unstrained crystal's, and the bare levels the strained film's.", "bare_work_function_eV": 2.64}, "fit": "3 cells of YPt₂(111) on 4 of KNdTe₂(0001), with [11-2] along [1-210], in 73.2 Å² and 102 atoms; the film is strained by −1.7% and −1.7% in the plane and +1.4% along its normal", "values": {"electron_barrier_eV": 0.12, "hole_barrier_eV": 1.47, "work_of_separation_J_per_m2": 0.83, "shortest_distance_across_A": 3.0, "interface_dipole_eV": 1.88}, "standard_errors": {"electron_barrier_eV": 0.2, "hole_barrier_eV": 0.2, "interface_dipole_eV": 0.2}, "definitions": {"electron_barrier_eV": "The substrate's conduction edge less the Fermi level.", "hole_barrier_eV": "The Fermi level less the substrate's valence edge.", "work_of_separation_J_per_m2": "The energy to part the interface into two relaxed slabs, with the film still strained.", "shortest_distance_across_A": "The shortest distance between an atom of the substrate and one of the film.", "interface_dipole_eV": "How far joining raises the film's levels against the substrate's, from where a common vacuum level puts them.", "standard_errors": "Rough allowances for tied endings, a field in a slab, charge in r²SCAN's bands or a semimetal's gap on the k-mesh. They aren't statistical, and leave out the method's own error."}, "search": ["the learned potential PET-MAD, with D3's dispersion, relaxed 30 placings of 3 pairs of endings, and has a work of separation of 1.08 J/m² for this one", "KNdTe₂(0001) is made neutral by a partly filled outer plane, and ends, before relaxing and in 2 cells of its face, in K, Te₂ at 2.3 Å", "YPt₂ ends, before relaxing and in one cell of its face, in Y, Pt₃ at 1.7 Å", "the potential has no spin, and was given La in place of Nd"], "other_endings": ["in the same DFT with YPt₂ ending in Pt₃, Y at 1.7 Å, Pt at 2.2 Å, Y at 2.8 Å, which ranks 0.41 J/m² behind: electron barrier 1.74 eV, hole barrier −0.15 eV, dipole +2.59 eV and work of separation 0.42 J/m², with a bare work function of 4.96 eV for YPt₂ and Pt–K nearest across (its joined cell's furthest atom, of Y, moved 0.33 Å; less sure, for charge in r²SCAN's own bands and a negative barrier)"], "bonding": "shortest distance across 3.00 Å (Pt–K, the film's atom first); contacts within 1.17 times their covalent radii and 0.7 Å of both atoms' shortest: Pt–K 8.2 per nm² at 3.00–3.70 Å, Y–Te 8.2 per nm² at 3.09–3.57 Å, Y–K 2.7 per nm² at 3.52–3.70 Å", "structure": {"cell_A": [[-9.191, 0.0, 0.0], [4.596, -7.96, 0.0], [0.0, 0.0, 51.2]], "symbols": "K Te Te Nd Nd Te Te K K Te Te Nd Nd Te Te K K Te Te Nd Nd Te Te K K Te Te Nd Nd Te Te K K Te Te Nd Nd Te Te K K Te Te Nd Nd Te Te K Pt Y Pt Pt Pt Y Pt Y Pt Pt Pt Y Pt Y Pt Pt Pt Y Pt Y Pt Pt Pt Y Pt Y Pt Pt Pt Y Pt Y Pt Pt Pt Y Pt Y Pt Pt Pt Y Pt Y Pt Pt Pt Y Pt Y Pt Pt Pt Y", "substrate_atoms": 48, "positions_from_the_learned_potential_A": [[-2.32, -4.0, 6.86], [-4.62, -5.32, 8.81], [0.02, -5.3, 8.79], [0.02, -2.65, 10.62], [-2.32, -6.65, 10.63], [-2.3, -3.98, 12.44], [2.3, -3.98, 12.44], [-0.0, -5.31, 14.72], [-4.6, -5.31, 14.72], [-2.3, -6.63, 17.01], [0.0, -2.65, 17.01], [2.3, -3.98, 18.78], [-2.3, -3.98, 18.78], [-0.0, -5.31, 20.55], [-4.6, -5.31, 20.55], [-0.0, -2.65, 22.84], [-2.3, -6.63, 22.84], [-2.3, -3.98, 25.12], [-4.6, -7.96, 25.12], [-4.61, -5.31, 26.86], [-0.0, -5.33, 26.97], [0.15, -2.76, 28.93], [-2.43, -6.48, 28.88], [-2.41, -1.57, 30.7], [-4.62, -0.02, 6.86], [-6.92, -1.34, 8.81], [-2.28, -1.32, 8.79], [2.31, -6.63, 10.62], [-4.62, -2.67, 10.63], [-4.6, -0.0, 12.44], [-0.0, -0.0, 12.44], [-2.3, -1.33, 14.72], [-6.89, -1.33, 14.72], [-4.6, -2.65, 17.01], [2.3, -6.63, 17.01], [4.6, -7.96, 18.78], [-0.0, -7.96, 18.78], [-2.3, -1.33, 20.55], [-6.89, -1.33, 20.55], [2.3, -6.63, 22.84], [-4.6, -2.65, 22.84], [0.0, -7.96, 25.12], [-6.89, -3.98, 25.12], [-6.93, -1.29, 26.91], [-2.26, -1.32, 26.86], [2.39, -6.63, 28.89], [-4.6, -2.64, 28.59], [-5.17, -0.21, 30.85], [1.25, -6.91, 44.34], [-1.84, -1.6, 43.8], [0.64, -5.49, 42.08], [2.75, -7.1, 42.07], [-4.29, -0.16, 42.07], [-1.83, -1.6, 40.44], [-4.89, -1.6, 39.89], [1.24, -6.91, 39.32], [-1.06, -2.93, 37.69], [-3.36, -1.6, 37.69], [-1.06, -0.27, 37.68], [1.18, -7.02, 36.07], [-1.75, -1.61, 35.5], [-4.93, -1.66, 34.39], [-2.61, -0.16, 33.45], [-0.33, -1.54, 33.17], [-2.55, -3.03, 33.43], [-4.57, -6.94, 31.53], [-7.94, -1.6, 44.34], [-6.43, -4.26, 43.8], [-8.55, -0.18, 42.08], [-6.44, -1.79, 42.07], [0.3, -2.81, 42.07], [-6.43, -4.26, 40.44], [-0.29, -4.26, 39.89], [-7.95, -1.6, 39.32], [-5.66, -5.58, 37.69], [1.24, -4.25, 37.69], [-5.65, -2.93, 37.68], [-7.87, -1.56, 36.06], [-6.41, -4.28, 35.37], [-0.25, -4.24, 35.0], [-7.35, -2.95, 33.14], [-4.89, -4.27, 33.02], [2.0, -5.61, 32.79], [-6.43, -3.94, 30.7], [-3.35, -4.26, 44.34], [-1.84, -6.91, 43.8], [-3.95, -2.83, 42.08], [-1.84, -4.45, 42.07], [-4.29, -5.47, 42.07], [-1.83, -6.91, 40.44], [-4.89, -6.91, 39.89], [-3.36, -4.25, 39.32], [-5.66, -0.28, 37.69], [-3.36, -6.91, 37.69], [-1.06, -5.58, 37.68], [-3.4, -4.19, 36.06], [-1.89, -6.88, 35.5], [-4.94, -6.88, 34.88], [-2.7, -5.63, 33.24], [-0.26, -6.7, 33.45], [-7.24, -0.31, 33.36], [-0.56, -4.35, 31.71]], "relaxed_positions_A": [[-2.32, -4.0, 6.86], [-4.62, -5.32, 8.81], [0.02, -5.3, 8.79], [0.02, -2.65, 10.62], [-2.32, -6.65, 10.63], [-2.3, -3.98, 12.44], [2.3, -3.98, 12.44], [0.0, -5.31, 14.72], [-4.6, -5.31, 14.72], [-2.3, -6.63, 17.01], [0.0, -2.65, 17.01], [2.3, -3.98, 18.78], [-2.3, -3.98, 18.78], [0.0, -5.31, 20.55], [-4.6, -5.31, 20.55], [0.0, -2.65, 22.84], [-2.3, -6.63, 22.84], [-2.3, -3.98, 25.12], [-4.6, -7.96, 25.12], [-4.63, -5.31, 26.85], [-0.02, -5.32, 26.93], [0.12, -2.76, 28.84], [-2.46, -6.52, 28.77], [-2.44, -1.55, 30.67], [-4.62, -0.02, 6.86], [-6.92, -1.34, 8.81], [-2.28, -1.32, 8.79], [2.31, -6.63, 10.62], [-4.62, -2.67, 10.63], [-4.6, 0.0, 12.44], [0.0, 0.0, 12.44], [-2.3, -1.33, 14.72], [-6.89, -1.33, 14.72], [-4.6, -2.65, 17.01], [2.3, -6.63, 17.01], [4.6, -7.96, 18.78], [0.0, -7.96, 18.78], [-2.3, -1.33, 20.55], [-6.89, -1.33, 20.55], [2.3, -6.63, 22.84], [-4.6, -2.65, 22.84], [0.0, -7.96, 25.12], [-6.89, -3.98, 25.12], [-6.94, -1.3, 26.88], [-2.29, -1.31, 26.82], [2.35, -6.62, 28.78], [-4.62, -2.65, 28.54], [-5.19, -0.19, 30.79], [1.27, -6.93, 44.3], [-1.81, -1.62, 43.76], [0.67, -5.51, 42.04], [2.78, -7.12, 42.03], [-4.27, -0.18, 42.03], [-1.81, -1.62, 40.4], [-4.86, -1.62, 39.85], [1.26, -6.93, 39.28], [-1.04, -2.95, 37.65], [-3.33, -1.62, 37.65], [-1.03, -0.29, 37.65], [1.2, -7.04, 36.04], [-1.69, -1.63, 35.44], [-4.92, -1.66, 34.34], [-2.59, -0.16, 33.43], [-0.31, -1.53, 33.1], [-2.53, -3.03, 33.39], [-4.55, -6.9, 31.5], [-7.92, -1.62, 44.3], [-6.41, -4.28, 43.76], [-8.52, -0.2, 42.04], [-6.41, -1.81, 42.03], [0.33, -2.83, 42.03], [-6.4, -4.27, 40.4], [-0.27, -4.28, 39.85], [-7.93, -1.62, 39.28], [-5.63, -5.6, 37.65], [1.26, -4.27, 37.65], [-5.63, -2.95, 37.65], [-7.83, -1.56, 36.02], [-6.39, -4.3, 35.33], [-0.2, -4.26, 34.99], [-7.34, -2.95, 33.11], [-4.86, -4.24, 32.98], [2.05, -5.62, 32.77], [-6.43, -3.95, 30.67], [-3.32, -4.27, 44.3], [-1.81, -6.93, 43.76], [-3.93, -2.85, 42.04], [-1.82, -4.47, 42.03], [-4.27, -5.49, 42.03], [-1.81, -6.93, 40.4], [-4.86, -6.93, 39.85], [-3.33, -4.27, 39.28], [-5.63, -0.29, 37.65], [-3.33, -6.92, 37.65], [-1.03, -5.6, 37.65], [-3.38, -4.18, 36.02], [-1.86, -6.87, 35.44], [-4.92, -6.88, 34.85], [-2.69, -5.63, 33.17], [-0.23, -6.69, 33.39], [-7.21, -0.31, 33.32], [-0.51, -4.3, 31.73]], "largest_force_eV_per_A": 0.019}, "notes_on_the_results": {"warnings": ["KNdTe₂'s bare levels, and so the dipole, are those of its partly filled plane, and may be far from a real surface's. So may the line-up, where the crystals hardly bond.", "The Fermi level has reached r²SCAN's own conduction band, whose carriers hold it back, so the barriers are less sure. The edges are read just behind the relaxed atoms.", "The joined cell has rearranged, moving an atom of K in KNdTe₂ by 2.5 Å and an atom of Y in YPt₂ by 2.9 Å, and another search could end elsewhere."]}, "run_times": ["structure search with the learned potential PET-MAD and D3 (102 atoms): 136 s on 16 vCPUs (Intel Xeon).", "r²SCAN+rVV10 potentials and edges of a bulk crystal in our DFT code (4 atoms): 5 s on 16 vCPUs (AMD EPYC).", "HSE06 band edges of a bulk crystal in our DFT code (4 atoms): 37 s on 16 vCPUs (AMD EPYC).", "r²SCAN+rVV10 relaxation of a slab in our DFT code, 5 runs (48 to 102 atoms): 42 to 483 s each on 16 vCPUs (AMD EPYC, Intel Xeon).", "r²SCAN+rVV10 single point of a slab in our DFT code, 4 runs (48 to 102 atoms): 46 to 1,012 s each on 16 vCPUs (AMD EPYC, Intel Xeon).", "r²SCAN+rVV10 relaxation of a slab in our DFT code (54 atoms): 515 s on 16 vCPUs (Intel Xeon).", "r²SCAN+rVV10 single point of a slab in our DFT code (54 atoms): 275 s on 16 vCPUs (Intel Xeon)."]}